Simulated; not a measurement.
{"material": "MoIr", "structure_type": "space group Pmma", "space_group": "Pmma (51)", "method": "Plane-wave PAW DFT, on a perfect, fully ordered crystal. r²SCAN, PBEsol and RPBE each relaxed it at 0 K within its space group, and searched its primitive cell for a lower electronic or magnetic state. Each keeps its own lattice. The main method is r²SCAN, whose lattice and moments any further method takes, with no such search. Spin–orbit coupling is left out unless it's named. The values are thermal means at 295 K over the interpolated bands' Fermi surface, of both spins. ρλ is the resistivity times the mean free path if every state has the same path, and at equal specularity and reflection a lower one usually means that walls and grain boundaries cost less. Its mean is that of the mean conductivity. The ballistic conductance is per area of the named plane. Sheets are counted in the double-zone scheme where the space group sticks bands together. A separate HSE06 run did search for a lower state, and the doubts give its result. These values have no lab check of their own.", "conventional_cell_by_method": {"r²SCAN": {"a_A": 4.4313, "b_A": 2.7594, "c_A": 4.8199}, "PBEsol": {"a_A": 4.4115, "b_A": 2.7468, "c_A": 4.7935}, "RPBE": {"a_A": 4.4719, "b_A": 2.7861, "c_A": 4.8646}}, "primitive_cell_in_r²SCAN": {"vectors_A": [[4.4313, 0.0, 0.0], [0.0, 2.7594, 0.0], [0.0, 0.0, 4.8199]], "fractional_sites": [["Mo", 0.25, 0.0, 0.1708], ["Mo", 0.75, 0.0, 0.8292], ["Ir", 0.25, 0.5, 0.6756], ["Ir", 0.75, 0.5, 0.3244]]}, "doubts": ["Some of these results are doubtful; see the notes after them."], "by_method": {"r²SCAN": {"rho_lambda_1e-16_ohm_m2": {"along a": 6.4, "along b": 6.13, "along c": 8.37, "mean": 6.83}, "ballistic_conductance_1e15_S_m2": {"(001)": 0.894, "(100)": 1.11, "(010)": 1.14, "(110)": 1.18, "(101)": 1.05, "(011)": 1.11, "(111)": 1.14, "mean over all planes": 1.1}, "area_of_both_spins_per_A2": 44.7, "mean_speed_1e5_m_s": 6.81, "states_per_eV_and_atom": 0.649}, "PBEsol": {"rho_lambda_1e-16_ohm_m2": {"along a": 6.23, "along b": 6.08, "along c": 8.26, "mean": 6.73}, "ballistic_conductance_1e15_S_m2": {"(001)": 0.909, "(100)": 1.13, "(010)": 1.15, "(110)": 1.19, "(101)": 1.08, "(011)": 1.12, "(111)": 1.16, "mean over all planes": 1.11}, "area_of_both_spins_per_A2": 45.4, "mean_speed_1e5_m_s": 6.65, "states_per_eV_and_atom": 0.667}, "RPBE": {"rho_lambda_1e-16_ohm_m2": {"along a": 6.47, "along b": 6.28, "along c": 8.55, "mean": 6.96}, "ballistic_conductance_1e15_S_m2": {"(001)": 0.878, "(100)": 1.09, "(010)": 1.11, "(110)": 1.15, "(101)": 1.04, "(011)": 1.08, "(111)": 1.12, "mean over all planes": 1.08}, "area_of_both_spins_per_A2": 43.9, "mean_speed_1e5_m_s": 6.33, "states_per_eV_and_atom": 0.707}, "r²SCAN with spin–orbit coupling": {"rho_lambda_1e-16_ohm_m2": {"along a": 7.47, "along b": 6.31, "along c": 8.62, "mean": 7.35}, "ballistic_conductance_1e15_S_m2": {"(001)": 0.864, "(100)": 0.972, "(010)": 1.1, "(110)": 1.1, "(101)": 0.97, "(011)": 1.06, "(111)": 1.07, "mean over all planes": 1.02}, "area_of_both_spins_per_A2": 41.6, "mean_speed_1e5_m_s": 6.28, "states_per_eV_and_atom": 0.656}, "LAK": {"rho_lambda_1e-16_ohm_m2": {"along a": 6.47, "along b": 6.25, "along c": 8.45, "mean": 6.93}, "ballistic_conductance_1e15_S_m2": {"(001)": 0.887, "(100)": 1.09, "(010)": 1.12, "(110)": 1.15, "(101)": 1.04, "(011)": 1.09, "(111)": 1.12, "mean over all planes": 1.08}, "area_of_both_spins_per_A2": 44.1, "mean_speed_1e5_m_s": 6.81, "states_per_eV_and_atom": 0.64}, "TASK": {"rho_lambda_1e-16_ohm_m2": {"along a": 6.44, "along b": 6.04, "along c": 8.22, "mean": 6.78}, "ballistic_conductance_1e15_S_m2": {"(001)": 0.906, "(100)": 1.1, "(010)": 1.15, "(110)": 1.19, "(101)": 1.06, "(011)": 1.12, "(111)": 1.15, "mean over all planes": 1.11}, "area_of_both_spins_per_A2": 45.1, "mean_speed_1e5_m_s": 7.21, "states_per_eV_and_atom": 0.617}, "HSE06": {"rho_lambda_1e-16_ohm_m2": {"along a": 6.6, "along b": 6.14, "along c": 8.62, "mean": 6.97}, "ballistic_conductance_1e15_S_m2": {"(001)": 0.866, "(100)": 1.08, "(010)": 1.13, "(110)": 1.16, "(101)": 1.02, "(011)": 1.09, "(111)": 1.12, "mean over all planes": 1.08}, "area_of_both_spins_per_A2": 43.9, "mean_speed_1e5_m_s": 7.84, "states_per_eV_and_atom": 0.545}}, "mean_rho_lambda": {"range_across_methods_as_percent_of_their_mean": 8.9, "over_copper's_in_the_same_functional": {"r²SCAN": 1.04, "PBEsol": 1.03, "RPBE": 1.01, "r²SCAN with spin–orbit coupling": 1.12, "LAK": 1.05, "TASK": 1.03, "HSE06": 1.06}}, "sheets_in_r²SCAN_at_0_K_with_at_least_1_percent_of_the_area": [{"copies": 1, "form": "open", "percent_of_the_area": 47.0, "mean_speed_1e5_m_s": 6.39}, {"copies": 1, "form": "open", "percent_of_the_area": 15.0, "mean_speed_1e5_m_s": 5.61}, {"copies": 2, "form": "closed, around holes", "percent_of_the_area": 20.0, "mean_speed_1e5_m_s": 7.93}, {"copies": 2, "form": "closed, around holes", "percent_of_the_area": 13.0, "mean_speed_1e5_m_s": 7.44}, {"copies": 2, "form": "closed, around holes", "percent_of_the_area": 4.2, "mean_speed_1e5_m_s": 7.56}], "percent_of_the_projected_states_within_0.1_eV_of_the_Fermi_level_in_r²SCAN": {"Mo s": 4, "Mo p": 3, "Mo d": 55, "Ir s": 2, "Ir p": 4, "Ir d": 32}, "notes_on_the_results": {"doubts": ["In r²SCAN and r²SCAN with spin–orbit coupling the program warned that its phonons hadn't converged with their meshes.", "In HSE06 the program warned of a possible lower state, with a gap or unpaired spins, though true metals can get that warning too. A search of the primitive cell found none."]}, "run_times": ["r²SCAN relaxation of the crystal, with a search for lower electronic states, in the DFT code (4 atoms): 88 s on 32 vCPUs (Intel Xeon).", "PBEsol relaxation of the crystal, with a search for lower electronic states, in the DFT code (4 atoms): 43 s on 32 vCPUs (AMD EPYC).", "RPBE relaxation of the crystal, with a search for lower electronic states, in the DFT code (4 atoms): 36 s on 32 vCPUs (AMD EPYC).", "r²SCAN Fermi surface, in the DFT code (4 atoms): 23 s on 16 vCPUs (AMD EPYC).", "PBEsol Fermi surface, in the DFT code (4 atoms): 12 s on 16 vCPUs (AMD EPYC).", "RPBE Fermi surface, in the DFT code (4 atoms): 11 s on 16 vCPUs (AMD EPYC).", "r²SCAN with spin–orbit coupling Fermi surface, in the DFT code (4 atoms): 56 s on 16 vCPUs (AMD EPYC).", "LAK Fermi surface, in the DFT code (4 atoms): 16 s on 16 vCPUs (AMD EPYC).", "TASK Fermi surface, in the DFT code (4 atoms): 12 s on 16 vCPUs (AMD EPYC).", "HSE06 Fermi surface, in the DFT code (4 atoms): 23 s on 16 vCPUs (AMD EPYC).", "HSE06 Fermi surface after a search for lower electronic states, in the DFT code (4 atoms): 88 s on 16 vCPUs (AMD EPYC)."]}